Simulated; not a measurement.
{"series": "Competing phases: Ruddlesden–Popper A₄Ti₃O₁₀, stress-free", "what_changes": "A", "about": "These values are gathered from the members' own records, and the series may have further members that aren't given here. A pair of members is compared in the methods that have both. The methods disagree on it if two put it in opposite orders, each by more than any stated margin, and it's otherwise too close to tell if one is within that margin. Signs are counted likewise. A percentage is null where the mean size is within the margin. Agreement between methods doesn't show that they're right.", "quantities": [{"quantity": "its energy over the compounds into which it could split, in meV per formula unit", "methods_and_checks": ["DFT in VASP at 0 K, in small ordered cells, from structures that the learned potential PET-MAD proposed. Each functional has its own relaxations, but for HSE06, which is on the r²SCAN+rVV10 structures. For such cells it has no check against measurements."], "members": [{"member": "Ba", "r²SCAN+rVV10": -381.0, "PBEsol": -397.0, "LDA": -416.3, "HSE06": -404.0}, {"member": "Ca", "note": "It has no value, as its own record explains."}, {"member": "Sr", "r²SCAN+rVV10": -242.3, "PBEsol": -248.2, "LDA": -236.1, "HSE06": -260.2}], "agreement": {"margin": 1.5, "all methods": {"on_each_member's_sign": {"agree": 2, "disagree": 0}, "on_each_pair's_order": {"agree": 1, "disagree": 0}}, "PBEsol against r²SCAN+rVV10": {"on_each_member's_sign": {"agree": 2, "disagree": 0}, "on_each_pair's_order": {"agree": 1, "disagree": 0}, "mean_difference": -10.9, "mean_absolute_difference_as_percent_of_the_mean_size": 3.5, "mean_absolute_difference_in_changes_between_members_as_percent_of_their_mean_size": 7.3}, "LDA against r²SCAN+rVV10": {"on_each_member's_sign": {"agree": 2, "disagree": 0}, "on_each_pair's_order": {"agree": 1, "disagree": 0}, "mean_difference": -14.5, "mean_absolute_difference_as_percent_of_the_mean_size": 6.7, "mean_absolute_difference_in_changes_between_members_as_percent_of_their_mean_size": 29.9}, "HSE06 against r²SCAN+rVV10": {"on_each_member's_sign": {"agree": 2, "disagree": 0}, "on_each_pair's_order": {"agree": 1, "disagree": 0}, "mean_difference": -20.4, "mean_absolute_difference_as_percent_of_the_mean_size": 6.6, "mean_absolute_difference_in_changes_between_members_as_percent_of_their_mean_size": 3.7}}}]}